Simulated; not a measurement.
{"series": "Wet etching by HF₂⁻, with 3 further water molecules: MCl₂(H₂O)–OM(OH)₂(H₂O)", "what_changes": "the element M", "about": "These values are gathered from the members' own records, and the series may have further members that aren't given here. A pair of members is compared in the methods that have both. The methods disagree on it if two put it in opposite orders, each by more than any stated margin, and it's otherwise too close to tell if one is within that margin. Signs are counted likewise. A percentage is null where the mean size is within the margin. Agreement between methods doesn't show that they're right.", "quantities": [{"quantity": "the free-energy barrier at 25 °C, in kJ/mol, as the largest rise from the separate reactants, their complex or an intermediate", "methods_and_checks": ["Each cluster is a free molecule, whose name gives the bond that breaks after a dash, or as atoms 1 and 2 of its SMILES, and one step's rate isn't a film's etch rate. The functionals' values are def2-TZVPD single points by PySCF 2.15.1, in SMD water unless another continuum is named, on B3LYP-D4's structures, which a learned potential proposed, and with B3LYP-D4's vibrations. Any CCSD(T) is Psi4 1.11's DLPNO, with MP2's correction to the basis limit and ωB97M-V's solvation. The separate reactants are the cluster alone, and the etchant with its waters, each at 1 mol/L but for water, which is pure. Every method's barrier is along the path whose top is the lowest found by ωB97M-V, though it may start from a minimum beside that path, and every method's highest free energy is on that same path, which needn't be the lowest by the other methods. These calculations missed their check against measurements. ωB97M-V's barriers are 13 kJ/mol (17%) off on average for molecules in water, and order 49 of 53 clearly different pairs rightly, but its differences are about as far off as the measured ones are large. Against films' etch rates it's 27 kJ/mol (30%) off for Si, Ge and their compounds, and 44 (54%) too low for metals' oxides. It orders only 24 of 35 clear pairs of films rightly, and wrongly makes nitride faster than silica in dilute HF, and Ge slower than Si in H₂O₂.", "A metal starts with at most four neighbours here, fewer than it has in many solids, and so may react far more easily than its film. Its levels include its uptake of water, which is taken to be fast, so they aren't like for like with a nonmetal's. It can take up only the case's own few waters, which it shares with any second metal, so it may still have too few."], "members": [{"member": "AlCl₂(H₂O)–OAl(OH)₂(H₂O)", "note": "Binding first. The cluster's form has OH(Al) and OH(Al)(Al) in place of the named form's O(Al)(Al) and OH₂(Al), since none was found that is clearly lower by ωB97M-V.", "ωB97M-V": 36.9, "PBE0-D3(BJ)": 26.8, "r²SCAN-D4": 31.5, "LC-ωPBE-D3(BJ)": 32.7, "ωB97M-V in C-PCM": 42.9}, {"member": "GaCl₂(H₂O)–OGa(OH)₂(H₂O)", "note": "Binding first. The cluster's form has OH(Ga) and OH(Ga)(Ga) in place of the named form's O(Ga)(Ga) and OH₂(Ga), since none was found that is clearly lower by ωB97M-V. Its record lists a doubt.", "ωB97M-V": 29.5, "PBE0-D3(BJ)": 36.1, "r²SCAN-D4": 27.3, "LC-ωPBE-D3(BJ)": 34.3, "ωB97M-V in C-PCM": 43.7}, {"member": "InCl₂(H₂O)–OIn(OH)₂(H₂O)", "note": "Binding first. The cluster's form has OH(In) and OH(In)(In) in place of the named form's O(In)(In) and OH₂(In), since none was found that is clearly lower by ωB97M-V.", "ωB97M-V": 43.2, "PBE0-D3(BJ)": 43.9, "r²SCAN-D4": 37.6, "LC-ωPBE-D3(BJ)": 41.8, "ωB97M-V in C-PCM": 47.6}, {"member": "ScCl₂(H₂O)–OSc(OH)₂(H₂O)", "note": "Binding first. The cluster's form has OH(Sc) and OH(Sc)(Sc) in place of the named form's O(Sc)(Sc) and OH₂(Sc), since none was found that is clearly lower by ωB97M-V.", "ωB97M-V": 54.9, "PBE0-D3(BJ)": 44.7, "r²SCAN-D4": 47.5, "LC-ωPBE-D3(BJ)": 50.4, "ωB97M-V in C-PCM": 66.8}, {"member": "YCl₂(H₂O)–OY(OH)₂(H₂O)", "note": "Binding first. The cluster's form has OH(Y) and OH(Y)(Y) in place of the named form's O(Y)(Y) and OH₂(Y), since none was found that is clearly lower by ωB97M-V.", "ωB97M-V": 52.2, "PBE0-D3(BJ)": 42.1, "r²SCAN-D4": 45.7, "LC-ωPBE-D3(BJ)": 48.1, "ωB97M-V in C-PCM": 62.7}], "agreement": {"margin": 4.0, "all methods": {"on_each_member's_sign": {"agree": 5, "disagree": 0}, "on_each_pair's_order": {"agree": 5, "disagree": 1, "too_close_to_tell": 4}}, "PBE0-D3(BJ) against ωB97M-V": {"on_each_member's_sign": {"agree": 5, "disagree": 0}, "on_each_pair's_order": {"agree": 6, "disagree": 1, "too_close_to_tell": 3}, "mean_difference": -4.62, "mean_absolute_difference_as_percent_of_the_mean_size": 17.4, "mean_absolute_difference_in_changes_between_members_as_percent_of_their_mean_size": 67.2}, "r²SCAN-D4 against ωB97M-V": {"on_each_member's_sign": {"agree": 5, "disagree": 0}, "on_each_pair's_order": {"agree": 9, "disagree": 0, "too_close_to_tell": 1}, "mean_difference": -5.42, "mean_absolute_difference_as_percent_of_the_mean_size": 12.5, "mean_absolute_difference_in_changes_between_members_as_percent_of_their_mean_size": 17.4}, "LC-ωPBE-D3(BJ) against ωB97M-V": {"on_each_member's_sign": {"agree": 5, "disagree": 0}, "on_each_pair's_order": {"agree": 8, "disagree": 0, "too_close_to_tell": 2}, "mean_difference": -1.88, "mean_absolute_difference_as_percent_of_the_mean_size": 8.8, "mean_absolute_difference_in_changes_between_members_as_percent_of_their_mean_size": 32.4}, "ωB97M-V in C-PCM against ωB97M-V": {"on_each_member's_sign": {"agree": 5, "disagree": 0}, "on_each_pair's_order": {"agree": 7, "disagree": 0, "too_close_to_tell": 3}, "mean_difference": 9.4, "mean_absolute_difference_as_percent_of_the_mean_size": 21.7, "mean_absolute_difference_in_changes_between_members_as_percent_of_their_mean_size": 38.6}}}, {"quantity": "the path's highest free energy above the separate reactants at 25 °C, in kJ/mol", "methods_and_checks": ["Each cluster is a free molecule, whose name gives the bond that breaks after a dash, or as atoms 1 and 2 of its SMILES, and one step's rate isn't a film's etch rate. The functionals' values are def2-TZVPD single points by PySCF 2.15.1, in SMD water unless another continuum is named, on B3LYP-D4's structures, which a learned potential proposed, and with B3LYP-D4's vibrations. Any CCSD(T) is Psi4 1.11's DLPNO, with MP2's correction to the basis limit and ωB97M-V's solvation. The separate reactants are the cluster alone, and the etchant with its waters, each at 1 mol/L but for water, which is pure. Every method's barrier is along the path whose top is the lowest found by ωB97M-V, though it may start from a minimum beside that path, and every method's highest free energy is on that same path, which needn't be the lowest by the other methods. These calculations missed their check against measurements. ωB97M-V's barriers are 13 kJ/mol (17%) off on average for molecules in water, and order 49 of 53 clearly different pairs rightly, but its differences are about as far off as the measured ones are large. Against films' etch rates it's 27 kJ/mol (30%) off for Si, Ge and their compounds, and 44 (54%) too low for metals' oxides. It orders only 24 of 35 clear pairs of films rightly, and wrongly makes nitride faster than silica in dilute HF, and Ge slower than Si in H₂O₂.", "A metal starts with at most four neighbours here, fewer than it has in many solids, and so may react far more easily than its film. Its levels include its uptake of water, which is taken to be fast, so they aren't like for like with a nonmetal's. It can take up only the case's own few waters, which it shares with any second metal, so it may still have too few."], "members": [{"member": "AlCl₂(H₂O)–OAl(OH)₂(H₂O)", "ωB97M-V": -2.2, "PBE0-D3(BJ)": 7.0, "r²SCAN-D4": -15.2, "LC-ωPBE-D3(BJ)": 6.5, "ωB97M-V in C-PCM": -30.1}, {"member": "GaCl₂(H₂O)–OGa(OH)₂(H₂O)", "ωB97M-V": 18.3, "PBE0-D3(BJ)": 31.4, "r²SCAN-D4": 2.4, "LC-ωPBE-D3(BJ)": 34.3, "ωB97M-V in C-PCM": -2.5}, {"member": "InCl₂(H₂O)–OIn(OH)₂(H₂O)", "ωB97M-V": -32.4, "PBE0-D3(BJ)": -12.2, "r²SCAN-D4": -50.8, "LC-ωPBE-D3(BJ)": -18.4, "ωB97M-V in C-PCM": -73.5}, {"member": "ScCl₂(H₂O)–OSc(OH)₂(H₂O)", "ωB97M-V": -69.2, "PBE0-D3(BJ)": -52.0, "r²SCAN-D4": -71.8, "LC-ωPBE-D3(BJ)": -61.5, "ωB97M-V in C-PCM": -116.5}, {"member": "YCl₂(H₂O)–OY(OH)₂(H₂O)", "ωB97M-V": -83.2, "PBE0-D3(BJ)": -63.1, "r²SCAN-D4": -86.0, "LC-ωPBE-D3(BJ)": -72.9, "ωB97M-V in C-PCM": -144.1}], "agreement": {"margin": 4.0, "all methods": {"on_each_member's_sign": {"agree": 3, "disagree": 1, "too_close_to_tell": 1}, "on_each_pair's_order": {"agree": 10, "disagree": 0}}, "PBE0-D3(BJ) against ωB97M-V": {"on_each_member's_sign": {"agree": 4, "disagree": 0, "too_close_to_tell": 1}, "on_each_pair's_order": {"agree": 10, "disagree": 0}, "mean_difference": 16.0, "mean_absolute_difference_as_percent_of_the_mean_size": 38.9, "mean_absolute_difference_in_changes_between_members_as_percent_of_their_mean_size": 10.7}, "r²SCAN-D4 against ωB97M-V": {"on_each_member's_sign": {"agree": 3, "disagree": 0, "too_close_to_tell": 2}, "on_each_pair's_order": {"agree": 10, "disagree": 0}, "mean_difference": -10.5, "mean_absolute_difference_as_percent_of_the_mean_size": 25.7, "mean_absolute_difference_in_changes_between_members_as_percent_of_their_mean_size": 16.6}, "LC-ωPBE-D3(BJ) against ωB97M-V": {"on_each_member's_sign": {"agree": 4, "disagree": 0, "too_close_to_tell": 1}, "on_each_pair's_order": {"agree": 10, "disagree": 0}, "mean_difference": 11.3, "mean_absolute_difference_as_percent_of_the_mean_size": 27.6, "mean_absolute_difference_in_changes_between_members_as_percent_of_their_mean_size": 8.1}, "ωB97M-V in C-PCM against ωB97M-V": {"on_each_member's_sign": {"agree": 3, "disagree": 0, "too_close_to_tell": 2}, "on_each_pair's_order": {"agree": 10, "disagree": 0}, "mean_difference": -39.6, "mean_absolute_difference_as_percent_of_the_mean_size": 96.4, "mean_absolute_difference_in_changes_between_members_as_percent_of_their_mean_size": 36.9}}}]}